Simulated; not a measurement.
{"material": "amorphous Si₁₈Se₈₂", "family": "chalcogenide glasses", "design": {"Ge": 0, "As": 0, "Sb": 0, "Si": 18, "Ga": 0, "chalcogens": {"Se": 100}}, "nominal_atomic_percent": {"Si": 18, "Se": 82.0}, "method": "One small cell of this glass, which a learned potential quenched from the melt. r²SCAN-D3 in the DFT code relaxed the atoms without spin, in a cell whose volume the potential had set, and HSE06 was run on the result. A gap lies between a cell's highest filled and lowest empty levels at Γ. The gap without tail states leaves about four orbitals per hundred atoms out of each band. The formation energy is from the elements' crystals, with no correction. The quench is many orders of magnitude faster than any real melt's, and the glass has no hydrogen or pores, so a deposited film may be denser or lighter. This composition may crystallise or unmix when it is really melted. In tests r²SCAN-D3 lowered the potential's resting cells by 20 to 75 meV/atom, so the potential's structures are approximate.", "check_against_measurements": "None of these values has been checked against measurements.", "atoms_in_the_cell": {"Se": 64, "Si": 14}, "shows_crystalline_order": false, "formation_energy_ev_per_atom": -0.172, "r2scan_gap_ev": 1.3, "r2scan_gap_without_tail_states_ev": 1.869, "hse06_gap_ev": 1.818, "hse06_gap_without_tail_states_ev": 2.513, "relaxation": {"converged": true, "steps": 40, "energy_change_ev": -3.08, "largest_force_left_ev_per_angstrom": 0.042}, "structure_from_the_learned_potential": {"cubic_cell_side_angstrom": 13.652, "positions_angstrom": {"Se": [[7.815, 8.118, 12.582], [0.309, 3.169, 8.166], [1.283, 1.45, 9.43], [1.232, 1.501, 0.038], [6.133, 5.623, 6.238], [9.316, 8.097, 4.138], [12.091, 3.719, 9.529], [2.435, 4.693, 1.929], [7.962, 8.153, 7.658], [9.321, 0.5, 12.737], [5.696, 7.501, 4.869], [3.702, 1.405, 2.947], [2.044, 5.892, 5.58], [13.07, 0.034, 9.799], [3.125, 12.219, 9.799], [2.922, 3.788, 6.161], [10.458, 10.944, 6.597], [11.097, 6.913, 0.89], [1.48, 6.855, 7.638], [10.619, 4.523, 2.693], [7.083, 10.934, 5.258], [8.324, 4.394, 3.141], [10.087, 6.295, 10.572], [8.157, 4.375, 13.162], [4.903, 13.022, 0.064], [11.41, 8.844, 13.107], [11.722, 7.824, 7.636], [9.31, 2.033, 7.53], [0.246, 5.681, 12.283], [11.155, 2.607, 4.51], [3.831, 6.93, 12.596], [6.635, 12.447, 10.604], [3.345, 3.486, 11.501], [9.9, 10.148, 10.123], [12.746, 1.431, 3.244], [3.85, 11.319, 3.195], [9.452, 0.96, 9.646], [10.939, 0.915, 6.332], [6.697, 3.34, 9.936], [11.299, 1.79, 12.622], [4.041, 0.309, 6.543], [1.497, 8.94, 10.934], [7.352, 5.57, 1.367], [0.983, 8.151, 1.096], [6.378, 5.677, 10.121], [5.288, 9.092, 9.906], [4.355, 10.798, 13.099], [4.673, 2.847, 13.333], [11.98, 12.9, 3.637], [5.03, 3.919, 5.068], [6.858, 10.63, 2.918], [1.283, 13.0, 1.044], [11.334, 12.286, 1.468], [3.398, 6.277, 8.896], [1.803, 13.515, 5.954], [4.497, 2.535, 9.689], [1.339, 10.414, 3.903], [0.338, 10.67, 7.655], [3.77, 10.287, 6.676], [8.948, 9.646, 2.411], [6.659, 12.088, 8.24], [12.917, 9.118, 4.302], [9.34, 13.509, 1.358], [0.053, 4.581, 2.178]], "Si": [[1.627, 7.451, 12.671], [8.07, 6.081, 11.625], [4.803, 11.103, 10.881], [3.481, 7.878, 10.554], [1.8, 11.213, 6.001], [9.823, 8.344, 11.539], [11.533, 1.651, 10.339], [3.422, 13.065, 1.845], [2.919, 2.58, 1.153], [9.957, 9.216, 8.015], [13.302, 6.313, 0.731], [4.374, 12.129, 7.871], [12.355, 9.674, 6.438], [7.558, 8.711, 5.483]]}}, "structure_relaxed_by_dft": {"cubic_cell_side_angstrom": 13.652, "positions_angstrom": {"Se": [[7.962, 8.624, 12.193], [13.301, 1.984, 7.84], [0.878, 1.275, 9.718], [1.228, 1.465, 13.491], [6.097, 5.6, 5.971], [9.076, 7.784, 4.465], [11.81, 3.382, 9.076], [2.56, 4.64, 1.545], [8.111, 8.97, 8.1], [8.602, 1.543, 12.793], [5.534, 7.909, 5.973], [3.536, 1.212, 2.843], [1.373, 5.932, 5.946], [12.771, 0.156, 10.78], [3.037, 12.23, 10.051], [2.709, 4.046, 5.407], [10.799, 10.957, 6.55], [11.284, 7.089, 1.127], [1.22, 5.663, 8.257], [10.876, 3.892, 2.408], [7.267, 11.037, 5.128], [8.444, 3.939, 2.669], [10.352, 6.407, 10.926], [7.225, 5.051, 13.07], [4.819, 12.967, 13.566], [11.632, 8.992, 13.388], [11.692, 7.761, 7.659], [9.871, 0.71, 7.535], [0.251, 5.652, 12.4], [11.467, 2.46, 4.163], [3.923, 7.028, 12.501], [6.689, 12.152, 10.564], [4.234, 3.593, 11.548], [10.771, 10.328, 10.315], [12.623, 0.732, 3.042], [3.735, 11.178, 2.897], [9.324, 0.56, 9.864], [11.869, 13.275, 7.264], [7.482, 3.603, 9.706], [10.547, 2.919, 12.466], [3.324, 0.865, 7.087], [1.393, 8.72, 10.74], [7.793, 5.849, 1.603], [1.224, 8.173, 1.027], [6.871, 5.884, 9.65], [5.05, 9.078, 9.59], [4.602, 10.61, 13.082], [4.908, 2.688, 0.03], [11.237, 12.485, 3.046], [4.597, 4.898, 4.322], [7.168, 10.361, 2.871], [1.115, 12.96, 0.837], [10.265, 12.341, 0.924], [3.438, 5.881, 9.012], [1.51, 13.642, 5.791], [5.399, 2.401, 9.987], [1.449, 10.422, 3.771], [0.674, 10.266, 7.514], [3.979, 10.988, 6.472], [9.328, 9.504, 2.816], [6.351, 12.823, 8.318], [12.904, 8.862, 4.26], [8.723, 0.489, 1.169], [0.354, 4.829, 2.451]], "Si": [[1.688, 7.42, 12.597], [8.123, 6.453, 11.525], [4.765, 10.959, 10.848], [3.415, 7.74, 10.382], [1.83, 11.324, 5.851], [10.188, 8.55, 11.67], [11.139, 1.784, 10.584], [3.28, 12.931, 1.623], [2.894, 2.442, 1.064], [10.307, 9.451, 8.255], [13.454, 6.383, 0.859], [4.076, 12.593, 8.063], [12.592, 9.403, 6.332], [7.599, 8.888, 5.846]]}}, "run_times": ["a learned potential's quench at 0.5 K/ps in LAMMPS, 4 melts to a run, 4 runs (400 atoms): 5,364 to 5,539 s each on 4 vCPUs (AMD EPYC).", "a learned potential's quench of 6 small cells in LAMMPS (79 atoms): 212 s on 4 vCPUs (AMD EPYC).", "r²SCAN-D3 relaxation, 6 runs (78 to 82 atoms): 201 to 990 s each on 16 vCPUs (AMD EPYC, Intel Xeon).", "r²SCAN-D3 single point, 6 runs (78 to 82 atoms): 7 to 16 s each on 16 vCPUs (AMD EPYC, Intel Xeon).", "HSE06 single point, 6 runs (78 to 82 atoms): 23 to 74 s each on 16 vCPUs (AMD EPYC, Intel Xeon)."]}